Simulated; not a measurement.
{"title": "Ordered monolayers of R–SH (R = biphenyl-4-yl) on bare Al(111)", "method": "Plane-wave PAW DFT in VASP 6.6.1, at 0 K with no vibrations. rev-vdW-DF2 relaxed the structures, and r²SCAN+rVV10, optB88-vdW and BEEF-vdW are single points on those. The three vdW-DFs use VASP's recommended PAW datasets at 500 eV, and r²SCAN+rVV10 harder ones at 600 eV. The single points have real-space projectors, a dipole correction and on a metal a finer mesh of k-points than the relaxations. Smearing is Gaussian, of 0.15 eV on a metal and otherwise 0.03, and energies are extrapolated to none. At each density, rigid molecules with extended chains were packed from random starts, the learned potential PET-MAD-S with D3 relaxed and varied the best of those, and DFT relaxed the lowest few. The free molecule is the lowest of up to four conformers, with its chain extended.", "known_errors": "This kind of calculation missed our marks against measured monolayers, each of which was compared at its measured density, or else at the one with the lowest energy per molecule. For 33 layers the change of work function was off by 0.5 to 0.6 eV (69 to 87%, by the functional), mostly too negative, which is about as poor as guessing one value. Only 8 of those were measured from a clean face, and there rev-vdW-DF2 was off by 0.4 eV (56%). The tilts of 22 were off by 23° (109%), mostly too large. The thicknesses of 13 were off by 18%, and the densities of 18 by 19%, both mostly too small. The energies are unchecked. A second, harder search of 55 random layers found a packing over 0.1 eV lower for 3 of them, by up to 0.3 eV (16%). It moved their changes of work function, which depend strongly on the packing, by about 0.14 eV (12%) on average, and by up to 1.6 eV. Finer k-points moved 16 layers' energies by at most 0.02 eV (0.3% on average). The layer is a perfect crystal with at most three molecules in its cell, on a flat face. So small a cell can space the heads unevenly, which overstates a layer's crowding. A real layer has disordered chains, domains and pinholes, and may rebuild the face, as thiolates do on Cu, Ag and Au by binding adatoms. The search started from the stated form of the head, with acidic protons free to move, so another form may be lower. No barrier to forming the layer, or to its falling apart, was calculated. The energies leave out the entropy that a gas loses on binding, and any solvent, so they don't by themselves say which density forms. ", "face": {"name": "bare Al(111)", "made": "The slab was cut from the bulk crystal, with 4 atomic layers. The lowest 2 are held at the bulk's places. It keeps the lattice constants of r²SCAN+rVV10, and was relaxed again in each layer's own cell.", "known_error": "This slab is thin: in single points with six more planes, three layers bound 0.05 to 0.14 eV (3 to 4%) more weakly, and their changes of work function were up to 0.1 eV (8%) more negative."}, "molecule": {"formula": "C₁₂H₁₀S", "smiles": "Sc1ccc(cc1)c1ccccc1", "R": "biphenyl-4-yl"}, "equation": "R–SH → RS* + ½ H₂", "notation": "* marks what is on the face, and a negative energy is downhill from the clean face and the gas. A tilt is from the face's normal, and the thickness runs from the clean face's highest atom to each molecule's highest, both other than H, and is averaged over the cell's molecules. The change of work function is that of the vacuum level over the face, against that under the slab.", "layers": [{"molecules_per_nm²": 4.84, "area_per_molecule_Å²": 20.7, "molecules_in_the_cell": 2, "k_points": "6×8", "energy_of_the_equation_per_molecule_eV": {"rev-vdW-DF2": -1.65, "r²SCAN+rVV10": -1.68, "optB88-vdW": -1.94, "BEEF-vdW": -1.13}, "energy_per_area_in_rev-vdW-DF2_eV_per_nm²": -8.0, "change_of_work_function_eV": {"rev-vdW-DF2": -0.73, "r²SCAN+rVV10": -0.83, "optB88-vdW": -0.66, "BEEF-vdW": -0.65}, "work_function_of_the_clean_slab_eV": {"rev-vdW-DF2": 4.24, "r²SCAN+rVV10": 4.16, "optB88-vdW": 4.21, "BEEF-vdW": 4.27}, "tilt_of_each_tail_degrees": [24, 19], "thickness_Å": 10.2, "each_molecule's_bonds_to_the_face_Å": ["S–Al 2.37, S–Al 2.63", "S–Al 2.45, S–Al 2.59"], "packings_relaxed_with_the_potential": 80, "DFT's_other_packings_above_it_eV_per_molecule": [0.03, 0.15]}, {"molecules_per_nm²": 4.15, "area_per_molecule_Å²": 24.1, "molecules_in_the_cell": 2, "k_points": "4×9", "energy_of_the_equation_per_molecule_eV": {"rev-vdW-DF2": -1.77, "r²SCAN+rVV10": -1.75, "optB88-vdW": -2.06, "BEEF-vdW": -1.31}, "energy_per_area_in_rev-vdW-DF2_eV_per_nm²": -7.3, "change_of_work_function_eV": {"rev-vdW-DF2": -0.7, "r²SCAN+rVV10": -0.8, "optB88-vdW": -0.64, "BEEF-vdW": -0.62}, "work_function_of_the_clean_slab_eV": {"rev-vdW-DF2": 4.23, "r²SCAN+rVV10": 4.15, "optB88-vdW": 4.21, "BEEF-vdW": 4.27}, "tilt_of_each_tail_degrees": [37, 30], "thickness_Å": 9.4, "each_molecule's_bonds_to_the_face_Å": ["S–Al 2.42, S–Al 2.48", "S–Al 2.48, S–Al 2.50"], "packings_relaxed_with_the_potential": 66, "DFT's_other_packings_above_it_eV_per_molecule": [0.13]}, {"molecules_per_nm²": 3.63, "area_per_molecule_Å²": 27.6, "molecules_in_the_cell": 1, "k_points": "8×8", "energy_of_the_equation_per_molecule_eV": {"rev-vdW-DF2": -1.85, "r²SCAN+rVV10": -1.87, "optB88-vdW": -2.12, "BEEF-vdW": -1.4}, "energy_per_area_in_rev-vdW-DF2_eV_per_nm²": -6.7, "change_of_work_function_eV": {"rev-vdW-DF2": -0.59, "r²SCAN+rVV10": -0.66, "optB88-vdW": -0.53, "BEEF-vdW": -0.52}, "work_function_of_the_clean_slab_eV": {"rev-vdW-DF2": 4.25, "r²SCAN+rVV10": 4.17, "optB88-vdW": 4.22, "BEEF-vdW": 4.29}, "tilt_of_each_tail_degrees": [43], "thickness_Å": 8.4, "each_molecule's_bonds_to_the_face_Å": ["S–Al 2.45, S–Al 2.46"], "packings_relaxed_with_the_potential": 62, "DFT's_other_packings_above_it_eV_per_molecule": [0.04, 0.1]}], "between_the_densities": {"molecules_per_nm²_with_the_lowest_energy_per_molecule": {"rev-vdW-DF2": 3.63, "r²SCAN+rVV10": 3.63, "optB88-vdW": 3.63, "BEEF-vdW": 3.63}, "one_density_is_within_0.05_eV_of_the_lowest_in_every_method": true, "energy_of_each_added_molecule_eV": {"from 3.63 to 4.15 per nm²": {"rev-vdW-DF2": -1.2, "r²SCAN+rVV10": -0.9, "optB88-vdW": -1.6, "BEEF-vdW": -0.7}, "from 4.15 to 4.84 per nm²": {"rev-vdW-DF2": -0.9, "r²SCAN+rVV10": -1.3, "optB88-vdW": -1.3, "BEEF-vdW": 0.0}}, "note": "An added molecule's energy is a small difference between two layers, which magnifies their errors several times."}, "structure_of_one_layer": {"molecules_per_nm²": 4.15, "cell_Å": [[-9.871, -2.442, 0.0], [0.0, -4.885, 0.0], [0.0, 0.0, 36.0]], "atoms_Å": ["Al -2.82 -3.26 1.00 held", "Al -1.41 -4.07 3.30 held", "Al 0.02 0.00 5.71", "Al -8.51 -3.30 8.15", "Al 0.00 -3.26 1.00 held", "Al -8.46 -6.51 3.30 held", "Al -7.08 -2.48 5.59", "Al -5.72 -3.36 7.95", "Al -1.41 -0.81 1.00 held", "Al 0.00 -1.63 3.30 held", "Al -8.52 -4.88 5.60", "Al -7.06 -5.74 7.86", "Al -7.05 -5.70 1.00 held", "Al -5.64 -1.63 3.30 held", "Al -4.22 -2.43 5.77", "Al -2.88 -3.39 8.17", "Al -8.46 -3.26 1.00 held", "Al -7.05 -4.07 3.30 held", "Al -5.63 -4.91 5.61", "Al -4.33 -5.79 8.24", "Al -5.64 -3.26 1.00 held", "Al -4.23 -4.07 3.30 held", "Al -2.85 -4.89 5.60", "Al -1.46 -0.85 7.87", "Al -4.23 -5.70 1.00 held", "Al -2.82 -1.63 3.30 held", "Al -1.44 -2.48 5.61", "Al -0.08 -3.27 8.13", "S -3.35 -2.11 10.17", "C -4.29 -3.06 11.35", "C -3.61 -4.07 12.06", "C -4.24 -4.74 13.10", "C -5.57 -4.46 13.47", "C -6.25 -3.49 12.70", "C -5.62 -2.79 11.67", "C -6.19 -5.09 14.66", "C -7.34 -4.54 15.26", "C -7.87 -5.08 16.43", "C -7.26 -6.18 17.04", "C -6.13 -6.74 16.45", "C -5.61 -6.21 15.27", "H -2.57 -4.31 11.81", "H -3.66 -5.48 13.66", "H -7.29 -3.25 12.92", "H -6.17 -2.01 11.13", "H -7.82 -3.66 14.83", "H -8.76 -4.63 16.88", "H -7.67 -6.60 17.97", "H -5.65 -7.61 16.91", "H -4.74 -6.69 14.83", "S -8.74 -6.66 10.09", "C -9.50 -7.22 11.60", "C -10.32 -8.35 11.63", "C -10.88 -8.78 12.83", "C -10.62 -8.12 14.05", "C -9.78 -6.99 14.00", "C -9.23 -6.54 12.80", "C -11.18 -8.62 15.33", "C -10.85 -8.03 16.56", "C -11.37 -8.50 17.76", "C -12.24 -9.60 17.77", "C -12.58 -10.21 16.56", "C -12.06 -9.73 15.36", "H -10.53 -8.91 10.72", "H -11.52 -9.67 12.81", "H -9.54 -6.43 14.90", "H -8.57 -5.67 12.80", "H -10.17 -7.17 16.59", "H -11.10 -8.01 18.70", "H -12.65 -9.97 18.72", "H -13.25 -11.07 16.55", "H -12.35 -10.24 14.44"]}, "run_times": ["rev-vdW-DF2 relaxation of a molecule in VASP, with the learned potential PET-MAD-S choosing the steps (23 atoms): 359 s on 32 vCPUs (AMD EPYC).", "single points of a molecule in VASP, in rev-vdW-DF2, optB88-vdW, BEEF-vdW (23 atoms): 350 s on 32 vCPUs (AMD EPYC).", "single points of a molecule in VASP, in r²SCAN+rVV10 (23 atoms): 216 s on 32 vCPUs (Intel Xeon).", "rev-vdW-DF2 relaxation of a molecule in VASP, with the learned potential PET-MAD-S choosing the steps (2 atoms): 160 s on 8 vCPUs (AMD EPYC).", "single points of a molecule in VASP, in rev-vdW-DF2, optB88-vdW, BEEF-vdW (2 atoms): 206 s on 8 vCPUs (AMD EPYC).", "single points of a molecule in VASP, in r²SCAN+rVV10 (2 atoms): 183 s on 8 vCPUs (AMD EPYC).", "search over packings with the learned potential PET-MAD-S and D3, 2 runs (68 to 72 atoms): 299 to 407 s each on 32 vCPUs (AMD EPYC, Intel Xeon).", "rev-vdW-DF2 relaxation in VASP, with the learned potential PET-MAD-S choosing the steps, 6 runs (68 to 72 atoms): 628 to 3,028 s each on 32 vCPUs (AMD EPYC).", "rev-vdW-DF2 relaxation in VASP, with the learned potential PET-MAD-S choosing the steps, 12 runs (16 to 38 atoms): 418 to 1,505 s each on 16 vCPUs (AMD EPYC, Intel Xeon).", "single points in VASP, in rev-vdW-DF2, optB88-vdW, BEEF-vdW, 3 runs (68 to 72 atoms): 1,227 to 2,754 s each on 32 vCPUs (AMD EPYC, Intel Xeon).", "single points in VASP, in rev-vdW-DF2, optB88-vdW, BEEF-vdW, 7 runs (16 to 38 atoms): 394 to 905 s each on 16 vCPUs (AMD EPYC, Intel Xeon).", "single points in VASP, in r²SCAN+rVV10, 6 runs (16 to 72 atoms): 780 to 1,952 s each on 32 vCPUs (AMD EPYC).", "single points in VASP, in rev-vdW-DF2, with spin, 2 runs (68 to 72 atoms): 322 to 837 s each on 32 vCPUs (AMD EPYC).", "search over packings with the learned potential PET-MAD-S and D3 (38 atoms): 185 s on 16 vCPUs (AMD EPYC).", "single points in VASP, in rev-vdW-DF2, with spin (38 atoms): 467 s on 16 vCPUs (AMD EPYC)."]}